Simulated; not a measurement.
{"series": "Adsorption of water and the alcohols, ROH, on Ru(0001), with a full layer of H in fcc hollows", "what_changes": "the group R", "about": "These values are gathered from the members' own records, and the series may have further members that aren't given here. A pair of members is compared in the methods that have both. The methods disagree on it if two put it in opposite orders, each by more than any stated margin, and it's otherwise too close to tell if one is within that margin. Signs are counted likewise. A percentage is null where the mean size is within the margin. Agreement between methods doesn't show that they're right.", "quantities": [{"quantity": "adsorption energy, in eV", "methods_and_checks": ["Plane-wave PAW DFT, with one adsorbate in a periodic slab's cell. A learned potential proposed the poses, r²SCAN+rVV10 relaxed the best, and the other functionals took its lowest structure, which they relaxed again on metals and left as it was elsewhere, so another form may be lower in them. Each value is for the lowest structure found in which the adsorbate stays whole, counted from the clean slab and the free adsorbate, and is negative for binding. A member that reacted in every start, or in effect in its lowest structure, is missing. Reactions weren't searched for and no barrier was calculated, so a member with no remark on a lower product may be only metastable too. Members can also differ in their cell, as each one's coverage shows, and unlike surfaces in their slab's thickness and in how fully they're ended."], "members": [{"member": "H2O", "note": "1.0 per nm²; no bond to the surface; its class is unchecked against measurements", "r²SCAN+rVV10": -0.18, "rev-vdW-DF2": -0.13, "vdW-DF2": -0.13}, {"member": "MeOH", "note": "1.0 per nm²; no bond to the surface; its class is unchecked against measurements", "r²SCAN+rVV10": -0.31, "rev-vdW-DF2": -0.25, "vdW-DF2": -0.24}, {"member": "EtOH", "note": "1.0 per nm²; no bond to the surface; its class is unchecked against measurements", "r²SCAN+rVV10": -0.39, "rev-vdW-DF2": -0.32, "vdW-DF2": -0.3}, {"member": "iPrOH", "note": "1.0 per nm²; no bond to the surface; its class is unchecked against measurements", "r²SCAN+rVV10": -0.43, "rev-vdW-DF2": -0.36, "vdW-DF2": -0.33}, {"member": "BuOH", "note": "1.0 per nm²; no bond to the surface; its class is unchecked against measurements", "r²SCAN+rVV10": -0.56, "rev-vdW-DF2": -0.47, "vdW-DF2": -0.44}, {"member": "tBuOH", "note": "1.0 per nm²; no bond to the surface; its class is unchecked against measurements", "r²SCAN+rVV10": -0.44, "rev-vdW-DF2": -0.35, "vdW-DF2": -0.35}, {"member": "phenol", "note": "1.0 per nm²; no bond to the surface; its class is unchecked against measurements", "r²SCAN+rVV10": -0.7, "rev-vdW-DF2": -0.58, "vdW-DF2": -0.52}], "agreement": {"margin": 0.05, "all methods": {"on_each_member's_sign": {"agree": 7, "disagree": 0}, "on_each_pair's_order": {"agree": 18, "disagree": 0, "too_close_to_tell": 3}}, "rev-vdW-DF2 against r²SCAN+rVV10": {"on_each_member's_sign": {"agree": 7, "disagree": 0}, "on_each_pair's_order": {"agree": 18, "disagree": 0, "too_close_to_tell": 3}, "mean_difference": 0.0786, "mean_absolute_difference_as_percent_of_the_mean_size": 18.3, "mean_absolute_difference_in_changes_between_members_as_percent_of_their_mean_size": 13.7}, "vdW-DF2 against r²SCAN+rVV10": {"on_each_member's_sign": {"agree": 7, "disagree": 0}, "on_each_pair's_order": {"agree": 18, "disagree": 0, "too_close_to_tell": 3}, "mean_difference": 0.1, "mean_absolute_difference_as_percent_of_the_mean_size": 23.3, "mean_absolute_difference_in_changes_between_members_as_percent_of_their_mean_size": 23.7}}}]}